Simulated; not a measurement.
{"material": "F-43m AlAs(110) on P3₁21 BiPO₄(10-10)", "family": "junctions of semiconductors and insulators", "design": {"substrate": "BiPO4", "film": "AlAs", "fit": 1}, "method": "One abrupt interface between two stoichiometric slabs in vacuum, at 0 K, with the film strained to the substrate. Indices are on the axes of each space group's standard setting. Each crystal was relaxed beforehand in r²SCAN+rVV10 in VASP. The learned potential PET-MAD ranked its faces and endings, and with D3 chose the arrangement, and but for magnetic metals and some other magnets set the film's thinning and inner displacements and each slab's far face, which DFT holds as they are. r²SCAN+rVV10 in our DFT code (PAW, 480 eV, dipole correction) relaxed up to 6 Å on each side of the interface, and the same atoms of each slab alone, for up to three pairs of endings. The values are those of the pair with the highest work of separation less the cost of its two cuts, which is the potential's less what the bare slabs gain in DFT. A further search with PET-MAD and D3 then tried BiPO₄(10-10) with further neutral cuts. Its best pair of endings was relaxed in the same way, with its next if that was within 0.5 J/m², unless the potential put them over 1.5 J/m² behind the first search's best. They're ranked against single points of the first search's leading pair on that build, whose relaxed bare film they use where they share it. In that ranking the cuts' costs are from the bare slabs' DFT energies. Any lead of under 0.4 J/m² then counts as a tie, as does one against a further pair that rests on the cost of a slab whose two faces are unlike. Band edges are those of the unstrained bulk crystals in HSE06, plus any spin–orbit shift, lined up by the atoms' potentials in each slab's middle, and followed to the interface along any field there. The spin–orbit shifts of BiPO₄ are HSE06's own, on that build. They're how far the whole zone's edges move, against the mean potential, when the coupling is turned on. The spin–orbit shifts of AlAs are from r²SCAN in VASP.", "check_against_measurements": {"summary": "The valence offsets were compared with published measurements on 103 pairs, whatever face was measured, and the conduction offsets on 40, many of them derived from measured gaps. They were 0.91 and 0.93 eV off (root mean square). Half of the valence offsets were within 0.38 eV, but 19 missed by over 1 eV, and the worst by 3.9 eV. Sorted afterwards, those with a face that is said to be made neutral by a partly filled plane, or with a warning of a field, did no better than predicting no change, and those with a gap of over 6 eV were about 1.2 eV off. The work and the dipole are unchecked. About a fifth of the library was added after this comparison: most of its magnets, ordered alloys and semimetals, every crystal of over 24 atoms, and those with Pr, Nd or a noble gas.", "properties": {"valence offset": {"bar": "missed, with a mean error in a change of 0.92 eV, against a bar of 0.35 and 1.76 for predicting no change", "least_change_taken_as_resolved": "0.95 eV"}, "conduction offset": {"bar": "missed, with a mean error in a change of 0.70 eV, against a bar of 0.35 and 1.42 for predicting no change", "least_change_taken_as_resolved": "0.95 eV"}}}, "known_limit": "Our DFT code often warns that a k-mesh, which is shifted off Γ, lacks the crystal's symmetry. For 107 bulk crystals with that warning, the HSE06 gaps were within 0.1 eV of VASP's. Its effect on the slabs is untested.", "warnings": ["Nothing tests how far the two crystals would react in time, or whether this interface could be grown. Other faces, endings or oxygen contents can give very different values."], "caution": "Some of these results are doubtful; see the notes after them.", "substrate": {"formula": "BiPO4", "space_group": "P3_121", "lattice_lengths_A": [6.953, 6.953, 6.444], "face": "(10-10)", "cells_in_the_ending": 1, "outer_planes_before_relaxing": "O₂, BiP at 0.9 Å, O₂ at 1.8 Å, O at 2.4 Å", "on_the_relaxed_bare_face": "each element's outermost atom lies at a depth of 0.0 Å for O, 0.8 Å for P and 1.0 Å for Bi", "hse06_gap_eV": 4.91, "r2scan_rvv10_gap_without_spin_orbit_coupling_eV": 4.89, "spin_orbit_coupling_included": true, "bare_ionisation_energy_eV": 8.74, "bare_electron_affinity_eV": 3.83}, "film": {"formula": "AlAs", "space_group": "F-43m", "lattice_lengths_A": [5.667, 5.667, 5.667], "face": "(110)", "cells_in_the_ending": 1, "outer_planes_before_relaxing": "AlAs, AlAs at 2.0 Å", "on_the_relaxed_bare_face": "each element's outermost atom lies at a depth of 0.0 Å for As and 0.7 Å for Al", "note": "The lattice lengths are the unstrained crystal's, and the bare levels the strained film's.", "hse06_gap_eV": 1.98, "r2scan_rvv10_gap_without_spin_orbit_coupling_eV": 1.75, "spin_orbit_coupling_included": true, "bare_ionisation_energy_eV": 5.72, "bare_electron_affinity_eV": 3.74}, "fit": "6 cells of AlAs(110) on 3 of BiPO₄(10-10), in 134.4 Å² and 270 atoms; the film is strained by +0.2% and −1.5% in the plane and +0.5% along its normal", "values": {"valence_offset_eV": 2.66, "conduction_offset_eV": -0.27, "work_of_separation_J_per_m2": 0.94, "shortest_distance_across_A": 1.79, "interface_dipole_eV": -0.36, "alignment": "straddling (type I), with the lower conduction edge in AlAs and the higher valence edge in AlAs"}, "standard_errors": {"work_of_separation_J_per_m2": 0.03, "valence_offset_eV": 0.34, "conduction_offset_eV": 0.34, "interface_dipole_eV": 0.34, "shortest_distance_across_A": 0.01}, "definitions": {"valence_offset_eV": "The film's valence edge less the substrate's.", "conduction_offset_eV": "The film's conduction edge less the substrate's.", "work_of_separation_J_per_m2": "The energy to part the interface into two relaxed slabs, with the film still strained.", "shortest_distance_across_A": "The shortest distance between an atom of the substrate and one of the film.", "interface_dipole_eV": "How far joining raises the film's levels against the substrate's, from where a common vacuum level puts them.", "standard_errors": "Rough allowances for tied endings, a field in a slab, charge in r²SCAN's bands or a semimetal's gap on the k-mesh. They aren't statistical, and leave out the method's own error."}, "search": ["the learned potential PET-MAD, with D3's dispersion, relaxed 32 placings in its first search and 64 more in its further one, and has a work of separation of 0.98 J/m² for the reported placing", "BiPO₄ ends, before relaxing and in one cell of its face, in O₂, BiP at 0.9 Å, O₂ at 1.8 Å, O at 2.4 Å", "AlAs ends, before relaxing and in one cell of its face, in AlAs, AlAs at 2.0 Å"], "other_endings": ["in the same DFT with BiPO₄ ending in O, O₂ at 0.9 Å, BiP at 1.3 Å, BiO₂ at 1.6 Å, which ranks 0.07 J/m² behind: valence offset +3.35 eV, conduction offset +0.42 eV, dipole +0.33 eV and work of separation 0.88 J/m², with a bare ionisation energy of 8.74 eV for BiPO₄ and Al–O nearest across (its joined cell's furthest atom, of O, moved 1.79 Å; less sure, for a rearranged joined cell and the start of a reaction or of mixing)", "in the same functional, on the earlier build, with BiPO₄ ending in O, BiO at 0.8 Å, PO at 1.3 Å, O at 2.4 Å (the cut goes through a plane of Bi₂PO₂, and leaves it partly filled, with BiPO), which ranks 0.25 J/m² behind: valence offset +3.13 eV, conduction offset +0.20 eV, dipole −0.09 eV and work of separation 0.90 J/m², with a bare ionisation energy of 8.94 eV for BiPO₄ and Al–O nearest across (its joined cell's furthest atom, of O, moved 3.44 Å; less sure, for a rearranged joined cell and a rearranged bare slab)"], "bonding": "shortest distance across 1.79 Å (Al–O, the film's atom first); contacts within 1.17 times their covalent radii and 0.7 Å of both atoms' shortest: Al–O 3.7 per nm² at 1.79–1.84 Å, As–Bi 3.7 per nm² at 2.86–3.05 Å", "structure": {"cell_A": [[0.0, 6.953, 0.0], [-19.332, 0.0, 0.0], [0.0, 0.0, 50.4]], "symbols": "O O O P Bi O O Bi P O O O O O Bi P O O O O O P Bi O O Bi P O O O O O Bi P O O O O O P Bi O O Bi P O O O O O Bi P O O O O O P Bi O O Bi P O O O O O Bi P O O O O O P Bi O O Bi P O O O O O Bi P O O O O O P Bi O O Bi P O O O O O Bi P O O O O O P Bi O O Bi P O O O O O Bi P O O O O O P Bi O O Bi P O O O O O Bi P O O O O O P Bi O O Bi P O O O O O Bi P O O Al As Al As Al As Al As Al As Al As Al As Al As Al As Al As Al As Al As Al As Al As Al As Al As Al As Al As Al As Al As Al As Al As Al As Al As Al As Al As Al As Al As Al As Al As Al As Al As Al As Al As Al As Al As Al As Al As Al As Al As Al As Al As Al As Al As Al As Al As Al As Al As Al As Al As Al As Al As Al As Al As", "substrate_atoms": 162, "positions_from_the_learned_potential_A": [[-7.57, 5.37, 7.54], [-7.49, 1.58, 8.04], [-12.08, 3.93, 8.45], [-12.98, 5.18, 8.65], [-9.51, 5.22, 8.86], [-9.53, 2.84, 8.95], [-12.0, 6.34, 8.87], [-11.99, 1.84, 9.18], [-8.52, 1.71, 9.16], [-9.36, 0.46, 9.43], [-7.47, 4.99, 9.92], [-7.58, 2.01, 10.41], [-9.88, 4.81, 11.07], [-11.75, 3.04, 11.24], [-7.52, 3.67, 12.0], [-10.72, 3.92, 11.98], [-9.71, 3.03, 12.74], [-11.58, 4.77, 12.94], [-7.29, 1.91, 13.41], [-7.56, 4.79, 14.24], [-12.05, 0.27, 14.36], [-12.89, 1.53, 14.63], [-9.67, 1.67, 14.87], [-9.62, 6.09, 14.99], [-11.86, 2.61, 15.01], [-11.81, 5.14, 15.12], [-8.59, 5.0, 15.36], [-9.43, 3.75, 15.64], [-7.47, 1.31, 15.76], [-7.75, 5.39, 16.59], [-9.9, 1.29, 17.06], [-11.77, 6.51, 17.26], [-7.52, 0.14, 18.01], [-10.74, 0.42, 18.01], [-9.71, 6.51, 18.76], [-11.58, 1.29, 18.96], [-7.38, 5.77, 19.9], [-7.45, 1.99, 20.03], [-12.05, 4.1, 20.65], [-12.94, 5.32, 20.84], [-9.68, 5.71, 21.06], [-9.42, 3.35, 21.06], [-11.93, 6.47, 21.07], [-11.91, 1.9, 21.08], [-8.54, 2.13, 21.11], [-9.51, 0.96, 20.98], [-7.34, 5.01, 22.2], [-7.75, 2.05, 22.47], [-9.82, 6.66, 23.15], [-11.6, 5.02, 23.72], [-7.32, 3.54, 23.97], [-10.52, 5.96, 24.29], [-9.4, 5.13, 25.03], [-11.17, 0.01, 25.28], [-1.12, 5.37, 7.54], [-1.04, 1.58, 8.04], [-5.64, 3.93, 8.45], [-6.54, 5.18, 8.65], [-3.06, 5.22, 8.86], [-3.09, 2.84, 8.95], [-5.56, 6.34, 8.87], [-5.55, 1.84, 9.18], [-2.07, 1.71, 9.16], [-2.91, 0.46, 9.43], [-1.03, 4.99, 9.92], [-1.14, 2.01, 10.41], [-3.43, 4.81, 11.07], [-5.31, 3.04, 11.24], [-1.07, 3.67, 12.0], [-4.28, 3.92, 11.98], [-3.27, 3.03, 12.74], [-5.14, 4.77, 12.94], [-0.84, 1.91, 13.41], [-1.12, 4.79, 14.24], [-5.6, 0.27, 14.36], [-6.44, 1.53, 14.63], [-3.22, 1.67, 14.87], [-3.18, 6.09, 14.99], [-5.42, 2.61, 15.01], [-5.37, 5.14, 15.12], [-2.15, 5.0, 15.36], [-2.99, 3.75, 15.64], [-1.03, 1.31, 15.76], [-1.31, 5.39, 16.59], [-3.45, 1.29, 17.06], [-5.32, 6.51, 17.26], [-1.07, 0.14, 18.01], [-4.3, 0.42, 18.01], [-3.27, 6.51, 18.76], [-5.14, 1.29, 18.96], [-1.03, 5.62, 19.88], [-1.12, 1.62, 19.96], [-5.51, 4.16, 20.59], [-6.4, 5.33, 21.01], [-3.14, 5.38, 20.97], [-3.04, 2.93, 20.98], [-5.41, 6.46, 21.36], [-5.31, 1.89, 21.05], [-2.04, 1.78, 21.16], [-2.95, 0.57, 21.48], [-1.07, 4.96, 22.19], [-1.05, 1.99, 22.34], [-3.42, 4.31, 23.73], [-5.32, 2.68, 23.35], [-1.24, 3.37, 24.12], [-4.15, 3.08, 24.31], [-3.07, 2.01, 24.5], [-4.96, 3.31, 25.62], [-14.01, 5.37, 7.54], [-13.93, 1.58, 8.04], [-18.53, 3.93, 8.45], [-0.1, 5.18, 8.65], [-15.95, 5.22, 8.86], [-15.98, 2.84, 8.95], [-18.45, 6.34, 8.87], [-18.44, 1.84, 9.18], [-14.96, 1.71, 9.16], [-15.8, 0.46, 9.43], [-13.92, 4.99, 9.92], [-14.02, 2.01, 10.41], [-16.32, 4.81, 11.07], [-18.2, 3.04, 11.24], [-13.96, 3.67, 12.0], [-17.16, 3.92, 11.98], [-16.16, 3.03, 12.74], [-18.03, 4.77, 12.94], [-13.73, 1.91, 13.41], [-14.01, 4.79, 14.24], [-18.49, 0.27, 14.36], [0.0, 1.53, 14.63], [-16.11, 1.67, 14.87], [-16.06, 6.09, 14.99], [-18.3, 2.61, 15.01], [-18.26, 5.14, 15.12], [-15.04, 5.0, 15.36], [-15.88, 3.75, 15.64], [-13.92, 1.31, 15.76], [-14.19, 5.39, 16.59], [-16.34, 1.29, 17.06], [-18.21, 6.51, 17.26], [-13.96, 0.14, 18.01], [-17.18, 0.42, 18.01], [-16.16, 6.51, 18.76], [-18.03, 1.29, 18.96], [-13.84, 5.55, 19.62], [-13.97, 1.58, 20.23], [-18.51, 4.07, 20.65], [-0.06, 5.25, 21.05], [-16.08, 5.42, 21.14], [-15.93, 2.99, 21.04], [-18.42, 6.39, 21.38], [-18.14, 1.9, 21.15], [-14.92, 1.88, 21.44], [-15.85, 0.67, 21.71], [-13.93, 5.23, 22.01], [-13.97, 2.25, 22.57], [-16.27, 5.01, 23.36], [-17.95, 3.1, 23.39], [-13.69, 4.56, 24.46], [-17.06, 4.02, 24.2], [-15.94, 3.22, 25.0], [-17.93, 4.8, 25.23], [-3.03, 6.42, 42.17], [-2.09, 4.31, 42.86], [-2.76, 3.3, 40.72], [-1.98, 0.98, 40.6], [-2.78, 6.75, 38.6], [-2.0, 4.42, 38.64], [-2.77, 3.29, 36.61], [-1.98, 0.97, 36.61], [-2.77, 6.77, 34.59], [-1.98, 4.45, 34.59], [-2.77, 3.29, 32.58], [-1.98, 0.97, 32.58], [-2.84, 6.77, 30.61], [-1.93, 4.49, 30.62], [-2.73, 3.36, 28.6], [-2.03, 1.02, 28.65], [-3.07, 6.59, 26.96], [-1.8, 4.57, 26.7], [-6.25, 1.78, 42.17], [-5.31, 6.63, 42.86], [-5.99, 5.62, 40.72], [-5.2, 3.3, 40.6], [-6.0, 2.12, 38.6], [-5.22, 6.74, 38.64], [-5.99, 5.61, 36.61], [-5.21, 3.29, 36.61], [-5.99, 2.13, 34.59], [-5.21, 6.77, 34.59], [-5.99, 5.61, 32.58], [-5.21, 3.29, 32.58], [-5.99, 2.15, 30.6], [-5.28, 6.76, 30.56], [-6.04, 5.69, 28.44], [-5.16, 3.41, 28.72], [-5.82, 2.17, 26.77], [-5.35, 6.75, 26.34], [-12.69, 6.42, 42.17], [-11.76, 4.31, 42.86], [-12.43, 3.3, 40.72], [-11.65, 0.98, 40.6], [-12.45, 6.75, 38.6], [-11.66, 4.42, 38.64], [-12.44, 3.29, 36.61], [-11.65, 0.97, 36.61], [-12.44, 6.77, 34.59], [-11.65, 4.45, 34.59], [-12.44, 3.29, 32.58], [-11.65, 0.97, 32.58], [-12.4, 6.73, 30.58], [-11.66, 4.4, 30.58], [-12.65, 3.14, 28.7], [-11.57, 0.97, 28.63], [-12.24, 6.67, 26.69], [-11.96, 4.22, 26.74], [-9.47, 4.1, 42.17], [-8.54, 1.99, 42.86], [-9.21, 0.99, 40.72], [-8.43, 5.61, 40.6], [-9.22, 4.44, 38.6], [-8.44, 2.11, 38.64], [-9.22, 0.98, 36.61], [-8.43, 5.61, 36.61], [-9.22, 4.45, 34.59], [-8.43, 2.13, 34.59], [-9.22, 0.98, 32.58], [-8.43, 5.61, 32.58], [-9.22, 4.47, 30.53], [-8.42, 2.15, 30.55], [-9.13, 1.03, 28.45], [-8.5, 5.62, 28.48], [-9.51, 4.3, 26.62], [-8.31, 2.18, 26.36], [-15.92, 1.78, 42.17], [-14.98, 6.63, 42.86], [-15.65, 5.62, 40.72], [-14.87, 3.3, 40.6], [-15.67, 2.12, 38.6], [-14.89, 6.74, 38.64], [-15.66, 5.61, 36.61], [-14.87, 3.29, 36.61], [-15.66, 2.13, 34.59], [-14.87, 6.77, 34.59], [-15.66, 5.61, 32.58], [-14.87, 3.29, 32.58], [-15.69, 2.09, 30.54], [-14.83, 6.73, 30.52], [-15.51, 5.59, 28.4], [-15.06, 3.14, 28.42], [-16.07, 1.98, 26.33], [-14.67, 6.75, 26.29], [-19.14, 4.1, 42.17], [-18.2, 1.99, 42.86], [-18.87, 0.99, 40.72], [-18.09, 5.61, 40.6], [-18.89, 4.44, 38.6], [-18.11, 2.11, 38.64], [-18.88, 0.98, 36.61], [-18.09, 5.61, 36.61], [-18.88, 4.45, 34.59], [-18.09, 2.13, 34.59], [-18.88, 0.98, 32.58], [-18.09, 5.61, 32.58], [-18.83, 4.44, 30.57], [-18.12, 2.1, 30.58], [-18.93, 0.91, 28.57], [-17.94, 5.62, 28.63], [-18.7, 4.28, 26.78], [-18.48, 1.87, 26.46]], "relaxed_positions_A": [[-7.57, 5.37, 7.54], [-7.49, 1.58, 8.04], [-12.08, 3.93, 8.45], [-12.98, 5.18, 8.65], [-9.51, 5.22, 8.86], [-9.53, 2.84, 8.95], [-12.0, 6.34, 8.87], [-11.99, 1.84, 9.18], [-8.52, 1.71, 9.16], [-9.36, 0.46, 9.43], [-7.47, 4.99, 9.92], [-7.58, 2.01, 10.41], [-9.88, 4.81, 11.07], [-11.75, 3.04, 11.24], [-7.52, 3.67, 12.0], [-10.72, 3.92, 11.98], [-9.71, 3.03, 12.74], [-11.58, 4.77, 12.94], [-7.29, 1.91, 13.41], [-7.56, 4.79, 14.24], [-12.05, 0.27, 14.36], [-12.89, 1.53, 14.63], [-9.67, 1.67, 14.87], [-9.62, 6.09, 14.99], [-11.86, 2.61, 15.01], [-11.81, 5.14, 15.12], [-8.59, 5.0, 15.36], [-9.43, 3.75, 15.64], [-7.47, 1.31, 15.76], [-7.75, 5.39, 16.59], [-9.9, 1.29, 17.06], [-11.77, 6.51, 17.26], [-7.52, 0.14, 18.01], [-10.74, 0.42, 18.01], [-9.71, 6.51, 18.76], [-11.58, 1.29, 18.96], [-7.3, 5.62, 19.69], [-7.45, 1.99, 20.09], [-12.07, 3.94, 20.54], [-12.91, 5.2, 20.73], [-9.65, 5.64, 21.04], [-9.49, 3.23, 21.2], [-11.88, 6.34, 20.95], [-11.9, 1.8, 21.1], [-8.55, 2.04, 21.17], [-9.49, 0.86, 20.93], [-7.38, 4.95, 22.02], [-7.77, 1.92, 22.52], [-9.83, 6.67, 23.07], [-11.62, 5.07, 23.67], [-7.39, 3.53, 23.92], [-10.53, 6.01, 24.23], [-9.42, 5.19, 24.98], [-11.16, 0.09, 25.19], [-1.12, 5.37, 7.54], [-1.04, 1.58, 8.04], [-5.64, 3.93, 8.45], [-6.54, 5.18, 8.65], [-3.06, 5.22, 8.86], [-3.09, 2.84, 8.95], [-5.56, 6.34, 8.87], [-5.55, 1.84, 9.18], [-2.07, 1.71, 9.16], [-2.91, 0.46, 9.43], [-1.03, 4.99, 9.92], [-1.14, 2.01, 10.41], [-3.43, 4.81, 11.07], [-5.31, 3.04, 11.24], [-1.07, 3.67, 12.0], [-4.28, 3.92, 11.98], [-3.27, 3.03, 12.74], [-5.14, 4.77, 12.94], [-0.84, 1.91, 13.41], [-1.12, 4.79, 14.24], [-5.6, 0.27, 14.36], [-6.44, 1.53, 14.63], [-3.22, 1.67, 14.87], [-3.18, 6.09, 14.99], [-5.42, 2.61, 15.01], [-5.37, 5.14, 15.12], [-2.15, 5.0, 15.36], [-2.99, 3.75, 15.64], [-1.03, 1.31, 15.76], [-1.31, 5.39, 16.59], [-3.45, 1.29, 17.06], [-5.32, 6.51, 17.26], [-1.07, 0.14, 18.01], [-4.3, 0.42, 18.01], [-3.27, 6.51, 18.76], [-5.14, 1.29, 18.96], [-0.93, 5.49, 19.67], [-1.09, 1.42, 20.14], [-5.47, 4.02, 20.58], [-6.38, 5.22, 20.88], [-3.14, 5.14, 21.23], [-3.01, 2.7, 21.22], [-5.41, 6.34, 21.25], [-5.33, 1.76, 21.08], [-2.0, 1.54, 21.38], [-2.87, 0.33, 21.7], [-1.0, 4.79, 22.02], [-0.96, 1.75, 22.52], [-3.68, 4.57, 23.48], [-5.39, 2.7, 23.33], [-0.97, 3.17, 24.27], [-4.19, 3.3, 24.17], [-3.07, 2.27, 24.34], [-4.93, 3.53, 25.53], [-14.01, 5.37, 7.54], [-13.93, 1.58, 8.04], [-18.53, 3.93, 8.45], [-0.1, 5.18, 8.65], [-15.95, 5.22, 8.86], [-15.98, 2.84, 8.95], [-18.45, 6.34, 8.87], [-18.44, 1.84, 9.18], [-14.96, 1.71, 9.16], [-15.8, 0.46, 9.43], [-13.92, 4.99, 9.92], [-14.02, 2.01, 10.41], [-16.32, 4.81, 11.07], [-18.2, 3.04, 11.24], [-13.96, 3.67, 12.0], [-17.16, 3.92, 11.98], [-16.16, 3.03, 12.74], [-18.03, 4.77, 12.94], [-13.73, 1.91, 13.41], [-14.01, 4.79, 14.24], [-18.49, 0.27, 14.36], [0.0, 1.53, 14.63], [-16.11, 1.67, 14.87], [-16.06, 6.09, 14.99], [-18.3, 2.61, 15.01], [-18.26, 5.14, 15.12], [-15.04, 5.0, 15.36], [-15.88, 3.75, 15.64], [-13.92, 1.31, 15.76], [-14.19, 5.39, 16.59], [-16.34, 1.29, 17.06], [-18.21, 6.51, 17.26], [-13.96, 0.14, 18.01], [-17.18, 0.42, 18.01], [-16.16, 6.51, 18.76], [-18.03, 1.29, 18.96], [-13.78, 5.46, 19.49], [-13.95, 1.44, 20.25], [-18.46, 3.89, 20.5], [-0.02, 5.1, 20.85], [-16.08, 5.31, 21.07], [-15.92, 2.85, 21.08], [-18.35, 6.21, 21.22], [-18.16, 1.77, 21.14], [-14.91, 1.74, 21.46], [-15.83, 0.52, 21.7], [-13.9, 5.13, 21.9], [-13.96, 2.09, 22.59], [-16.26, 5.06, 23.29], [-17.91, 3.13, 23.38], [-13.67, 4.58, 24.43], [-17.03, 4.09, 24.17], [-15.91, 3.31, 24.98], [-17.9, 4.89, 25.18], [-3.03, 6.54, 42.12], [-2.09, 4.43, 42.81], [-2.76, 3.43, 40.68], [-1.98, 1.1, 40.55], [-2.78, 6.88, 38.55], [-2.0, 4.55, 38.59], [-2.77, 3.42, 36.56], [-1.98, 1.1, 36.56], [-2.77, 6.89, 34.55], [-1.98, 4.58, 34.55], [-2.77, 3.42, 32.53], [-1.98, 1.1, 32.53], [-2.84, 6.9, 30.56], [-1.93, 4.62, 30.56], [-2.71, 3.52, 28.53], [-2.07, 1.15, 28.57], [-3.08, 6.74, 26.85], [-1.82, 4.71, 26.57], [-6.25, 1.91, 42.12], [-5.31, 6.75, 42.81], [-5.98, 5.75, 40.68], [-5.2, 3.42, 40.55], [-6.0, 2.24, 38.55], [-5.22, 6.87, 38.59], [-5.99, 5.74, 36.56], [-5.2, 3.42, 36.56], [-5.99, 2.26, 34.55], [-5.2, 6.89, 34.55], [-5.99, 5.74, 32.53], [-5.2, 3.42, 32.53], [-5.98, 2.29, 30.54], [-5.27, 6.9, 30.5], [-6.01, 5.87, 28.36], [-5.13, 3.58, 28.67], [-5.73, 2.37, 26.69], [-5.35, 6.93, 26.22], [-12.69, 6.54, 42.12], [-11.76, 4.43, 42.81], [-12.43, 3.43, 40.68], [-11.64, 1.1, 40.55], [-12.44, 6.88, 38.55], [-11.66, 4.55, 38.59], [-12.43, 3.42, 36.56], [-11.65, 1.1, 36.56], [-12.43, 6.89, 34.55], [-11.65, 4.58, 34.55], [-12.43, 3.42, 32.53], [-11.65, 1.1, 32.53], [-12.39, 6.86, 30.54], [-11.67, 4.53, 30.53], [-12.66, 3.26, 28.67], [-11.55, 1.1, 28.57], [-12.23, 6.8, 26.62], [-11.95, 4.35, 26.71], [-9.47, 4.22, 42.12], [-8.53, 2.12, 42.81], [-9.21, 1.11, 40.68], [-8.42, 5.74, 40.55], [-9.22, 4.56, 38.55], [-8.44, 2.23, 38.59], [-9.21, 1.1, 36.56], [-8.43, 5.73, 36.56], [-9.21, 4.58, 34.55], [-8.43, 2.26, 34.55], [-9.21, 1.1, 32.53], [-8.43, 5.73, 32.53], [-9.21, 4.59, 30.49], [-8.41, 2.27, 30.49], [-9.11, 1.14, 28.42], [-8.47, 5.73, 28.43], [-9.49, 4.41, 26.59], [-8.26, 2.3, 26.35], [-15.91, 1.91, 42.12], [-14.98, 6.75, 42.81], [-15.65, 5.75, 40.68], [-14.87, 3.42, 40.55], [-15.67, 2.24, 38.55], [-14.88, 6.87, 38.59], [-15.66, 5.74, 36.56], [-14.87, 3.42, 36.56], [-15.66, 2.26, 34.55], [-14.87, 6.89, 34.55], [-15.66, 5.74, 32.53], [-14.87, 3.42, 32.53], [-15.7, 2.22, 30.51], [-14.83, 6.85, 30.46], [-15.49, 5.71, 28.35], [-15.08, 3.24, 28.37], [-16.03, 2.07, 26.28], [-14.66, 6.84, 26.2], [-19.14, 4.22, 42.12], [-18.2, 2.12, 42.81], [-18.87, 1.11, 40.68], [-18.09, 5.74, 40.55], [-18.89, 4.56, 38.55], [-18.11, 2.23, 38.59], [-18.88, 1.1, 36.56], [-18.09, 5.73, 36.56], [-18.88, 4.58, 34.55], [-18.09, 2.26, 34.55], [-18.88, 1.1, 32.53], [-18.09, 5.73, 32.53], [-18.83, 4.58, 30.53], [-18.13, 2.23, 30.52], [-18.99, 1.02, 28.57], [-17.92, 5.78, 28.6], [-18.71, 4.51, 26.74], [-18.49, 2.04, 26.45]], "largest_force_eV_per_A": 0.179}, "notes_on_the_results": {"warnings": ["The joined cell has rearranged, moving an atom of O in BiPO₄ by 2.3 Å, and another search could end elsewhere.", "Another arrangement ties with the reported one, so its values could have come first.", "The comparison with measurements was made on an earlier build than this pair's runs, and wasn't repeated on theirs.", "The comparison with measurements had no search of the whole zone, and took every spin–orbit shift from r²SCAN, so it doesn't test how the edges of BiPO₄ are found here."]}, "run_times": ["structure search with the learned potential PET-MAD and D3 (270 atoms): 1,199 s on 16 vCPUs (AMD EPYC).", "r²SCAN+rVV10 potentials and edges of a bulk crystal in our DFT code, 2 runs (2 to 18 atoms): 4 to 7 s each on 16 vCPUs (AMD EPYC).", "HSE06 band edges of a bulk crystal in our DFT code, 2 runs (2 to 18 atoms): 6 to 23 s each on 16 vCPUs (AMD EPYC).", "r²SCAN+rVV10 relaxation of a slab in our DFT code, 3 runs (108 to 270 atoms): 117 to 1,881 s each on 16 vCPUs (AMD EPYC).", "r²SCAN+rVV10 single point of a slab in our DFT code (270 atoms): 422 s on 60 vCPUs (AMD EPYC).", "r²SCAN+rVV10 single point of a slab in our DFT code, 2 runs (108 to 162 atoms): 157 to 168 s each on 16 vCPUs (AMD EPYC, Intel Xeon).", "structure search with the learned potential PET-MAD and D3 (270 atoms): 1,181 s on 16 vCPUs (Intel Xeon).", "r²SCAN+rVV10 single point of a slab in our DFT code, 3 runs (270 atoms): 396 to 658 s each on 32 vCPUs (Intel Xeon).", "r²SCAN+rVV10 single point of a slab in our DFT code, 3 runs (162 atoms): 113 to 346 s each on 16 vCPUs (AMD EPYC, Intel Xeon).", "r²SCAN+rVV10 single point of a slab in our DFT code (108 atoms): 263 s on 8 vCPUs (Intel Xeon).", "potentials and band edges of a bulk crystal in our DFT code, in r²SCAN+rVV10, 2 runs (2 to 18 atoms): 7 to 11 s each on 16 vCPUs (AMD EPYC, Intel Xeon).", "r²SCAN+rVV10 relaxation of a slab in our DFT code, 2 runs (270 atoms): 938 to 3,874 s each on 32 vCPUs (AMD EPYC, Intel Xeon).", "r²SCAN+rVV10 relaxation of a slab in our DFT code, 2 runs (162 atoms): 133 to 355 s each on 16 vCPUs (Intel Xeon).", "energies of bare slabs, with their faces cut and relaxed, in the learned potential PET-MAD with D3, 2 runs (162 atoms): 81 to 87 s each on 4 vCPUs (AMD EPYC).", "HSE06 band edges of BiPO₄, at listed points and over the zone, in our DFT code (18 atoms): 28 s on 16 vCPUs (AMD EPYC).", "HSE06 band edges of BiPO₄ over the zone, without and with spin–orbit coupling, each started from r²SCAN, in our DFT code (18 atoms): 442 s on 16 vCPUs (Intel Xeon).", "HSE06 band edges of AlAs, at listed points and over the zone, in our DFT code (2 atoms): 8 s on 16 vCPUs (AMD EPYC)."]}